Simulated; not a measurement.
{"series": "Adsorption of the hydrogen halides on bare bixbyite In₂O₃(111), beyond DFT", "what_changes": "the halogen", "about": "These values are gathered from the members' own records, and the series may have further members that aren't given here. A pair of members is compared in the methods that have both. The methods disagree on it if two put it in opposite orders, each by more than any stated margin, and it's otherwise too close to tell if one is within that margin. Signs are counted likewise. A percentage is null where the mean size is within the margin. Agreement between methods doesn't show that they're right.", "quantities": [{"quantity": "adsorption energy, in eV", "methods_and_checks": ["Plane-wave PAW DFT, with one adsorbate in a periodic slab's cell. A learned potential proposed the poses, r²SCAN+rVV10 relaxed the best, and the other functionals took its lowest structure, which they relaxed again on metals and left as it was elsewhere, so another form may be lower in them. Each value is for the lowest structure found in which the adsorbate stays whole, counted from the clean slab and the free adsorbate, and is negative for binding. A member that reacted in every start, or in effect in its lowest structure, is missing. Reactions weren't searched for and no barrier was calculated, so a member with no remark on a lower product may be only metastable too. Members can also differ in their cell, as each one's coverage shows, and unlike surfaces in their slab's thickness and in how fully they're ended. The methods beyond DFT are single points on r²SCAN+rVV10's structures. The RPA takes the whole slab and PBEsol's orbitals, and rSE adds renormalised single excitations. A CCSD(T)-corrected value is RPA+rSE's on the slab, or failing that r²SCAN+rVV10's, plus CCSD(T)'s difference from it on a capped cluster."], "members": [{"member": "HF", "note": "0.6 per nm²; no bond to the surface; the search also met a lower product of a reaction, at -2.17 eV in r²SCAN+rVV10; in r²SCAN+rVV10 its class is unchecked against measurements; in RPA+rSE its class is unchecked against measurements", "RPA+rSE": -0.26, "RPA": -0.2, "r²SCAN+rVV10": -0.31, "rev-vdW-DF2": -0.22, "RPBE-D3": -0.18, "HSE06-D3": -0.23, "ωB97M-V": -0.28}, {"member": "HCl", "note": "0.6 per nm²; no bond to the surface; the search also met a lower product of a reaction, at -2.81 eV in r²SCAN+rVV10; in r²SCAN+rVV10 its class is unchecked against measurements; in RPA+rSE its class is unchecked against measurements", "RPA+rSE": -0.36, "RPA": -0.26, "r²SCAN+rVV10": -0.4, "rev-vdW-DF2": -0.31, "RPBE-D3": -0.29, "HSE06-D3": -0.37, "ωB97M-V": -0.4}], "agreement": {"margin": 0.05, "all methods": {"on_each_member's_sign": {"agree": 2, "disagree": 0}, "on_each_pair's_order": {"agree": 1, "disagree": 0}}, "RPA against RPA+rSE": {"on_each_member's_sign": {"agree": 2, "disagree": 0}, "on_each_pair's_order": {"agree": 1, "disagree": 0}, "mean_difference": 0.08, "mean_absolute_difference_as_percent_of_the_mean_size": 25.8, "mean_absolute_difference_in_changes_between_members_as_percent_of_their_mean_size": 40.0}, "r²SCAN+rVV10 against RPA+rSE": {"on_each_member's_sign": {"agree": 2, "disagree": 0}, "on_each_pair's_order": {"agree": 1, "disagree": 0}, "mean_difference": -0.045, "mean_absolute_difference_as_percent_of_the_mean_size": 14.5, "mean_absolute_difference_in_changes_between_members_as_percent_of_their_mean_size": 10.0}, "rev-vdW-DF2 against RPA+rSE": {"on_each_member's_sign": {"agree": 2, "disagree": 0}, "on_each_pair's_order": {"agree": 1, "disagree": 0}, "mean_difference": 0.045, "mean_absolute_difference_as_percent_of_the_mean_size": 14.5, "mean_absolute_difference_in_changes_between_members_as_percent_of_their_mean_size": 10.0}, "RPBE-D3 against RPA+rSE": {"on_each_member's_sign": {"agree": 2, "disagree": 0}, "on_each_pair's_order": {"agree": 1, "disagree": 0}, "mean_difference": 0.075, "mean_absolute_difference_as_percent_of_the_mean_size": 24.2, "mean_absolute_difference_in_changes_between_members_as_percent_of_their_mean_size": 10.0}, "HSE06-D3 against RPA+rSE": {"on_each_member's_sign": {"agree": 2, "disagree": 0}, "on_each_pair's_order": {"agree": 1, "disagree": 0}, "mean_difference": 0.01, "mean_absolute_difference_as_percent_of_the_mean_size": 6.5, "mean_absolute_difference_in_changes_between_members_as_percent_of_their_mean_size": 40.0}, "ωB97M-V against RPA+rSE": {"on_each_member's_sign": {"agree": 2, "disagree": 0}, "on_each_pair's_order": {"agree": 1, "disagree": 0}, "mean_difference": -0.03, "mean_absolute_difference_as_percent_of_the_mean_size": 9.7, "mean_absolute_difference_in_changes_between_members_as_percent_of_their_mean_size": 20.0}}}]}